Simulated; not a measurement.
{"material": "Fm-3m Pt(100) on P-4m2 HgCdTe₂(001) [zincblende (100)]", "family": "metals on semiconductors and insulators", "design": {"substrate": "HgCdTe2", "film": "Pt", "fit": 1}, "method": "One abrupt interface between two stoichiometric slabs in vacuum, at 0 K, with the film strained to the substrate. Indices are on the axes of each space group's standard setting. Each crystal was relaxed beforehand in r²SCAN+rVV10 in VASP. The learned potential PET-MAD ranked its faces and endings, and with D3 chose the arrangement, and but for magnetic metals and some other magnets set the film's thinning and inner displacements and each slab's far face, which DFT holds as they are. r²SCAN+rVV10 in our DFT code (PAW, 480 eV, dipole correction) relaxed up to 6 Å on each side of the interface, and the same atoms of each slab alone, for up to three pairs of endings. The values are those of the pair with the highest work of separation less the cost of its two cuts, which is the potential's less what the bare slabs gain in DFT. Band edges are those of the unstrained bulk crystals in HSE06, plus any spin–orbit shift from r²SCAN in VASP, lined up by the atoms' potentials in each slab's middle, and followed to the interface along any field there.", "check_against_measurements": {"summary": "The barriers were compared with published measurements on 249 pairs, whatever face was measured and with a pair's two barriers related by its measured gap, and were 0.45 eV off for electrons and 0.53 for holes (root mean square), with the largest misses on wide gaps. Their differences between two substrates under one metal beat predicting none, though for electrons only narrowly without the gaps of over 5 eV, but those between two metals on one substrate didn't: they were 0.44 eV off against 0.38, though 70% of those measured at 0.2 eV or more had the right sign. The works were compared with those of 62 pairs, mostly from liquid drops on ceramics or glass and then raised by 28% (the median by which the solid metals' calculated surface energies exceed their liquids' measured surface tensions), and were 0.76 J/m² too high on average, most of all on nitrides, SiC and diamond, and their differences were worse than predicting none (1.04 against 0.54 J/m²). The dipole is unchecked. Where two metals' barriers were calculated to differ by 0.65 eV or more, the measured difference was typically a third of that, so a ranking of metals is the calculation's, and may not hold in real contacts. The 25 electron barriers that were calculated at 0.6 eV or less, with 1.5 eV or more for holes, were 0.5 eV too low on average. About a fifth of the library was added after this comparison: most of its magnets, ordered alloys and semimetals, every crystal of over 24 atoms, and those with Pr, Nd or a noble gas. Eleven electron barriers with those metals, seven of them Cr's, were then 0.77 eV off, or 0.43 without Cr on BN, which was 2.2 eV too low. Three more were stopped unfinished.", "properties": {"electron barrier": {"bar": "missed, with an error in a change of substrate of 0.63 eV, against a bar of 0.40 and 1.31 for predicting no change", "least_change_taken_as_resolved": "0.65 eV"}, "hole barrier": {"bar": "missed, with an error in a change of substrate of 0.80 eV, against a bar of 0.40 and 1.71 for predicting no change", "least_change_taken_as_resolved": "0.8 eV"}}, "failed": {"a barrier's change between two metals on one substrate": "an error of 0.44 eV, against a bar of 0.40 and 0.38 for predicting no change", "work of separation": "an error in a change of 1.04 J/m², against a bar of 0.45 and 0.54 for predicting no change"}}, "warnings": ["Spin–orbit coupling may close or invert HgCdTe₂'s gap, which these edges don't allow for, so they may be out by a few tenths of an eV.", "Under this face, HgCdTe₂'s ordered cell has planes with unlike shares of Hg and Cd, where a random alloy's are alike. So its bare levels and the values belong to this ordering and ending, and needn't be the alloy's.", "HgCdTe₂ is a small ordered cell, which stands for a crystal whose mixed atoms are usually disordered. Its gap and band edges may differ from a random one's by a few tenths of an eV.", "Nothing tests how far the two crystals would react in time, or whether this interface could be grown. Other faces, endings or oxygen contents can give very different values."], "caution": "Some of these results are doubtful; see the notes after them.", "substrate": {"formula": "HgCdTe2", "space_group": "P-4m2", "lattice_lengths_A": [4.609, 4.609, 6.555], "face": "(001)", "cells_in_the_ending": 2, "outer_planes_before_relaxing": "Hg, Te₂ at 1.6 Å", "on_the_relaxed_bare_face": "each element's outermost atom lies at a depth of 0.0 Å for Hg, 0.1 Å for Te and 1.8 Å for Cd", "hse06_gap_eV": 0.43, "r2scan_rvv10_gap_without_spin_orbit_coupling_eV": 0.29, "spin_orbit_coupling_included": true, "bare_ionisation_energy_eV": 5.08, "bare_electron_affinity_eV": 4.64}, "film": {"formula": "Pt", "space_group": "Fm-3m", "lattice_lengths_A": [3.935, 3.935, 3.935], "face": "(100)", "cells_in_the_ending": 1, "outer_planes_before_relaxing": "Pt, Pt at 2.0 Å", "note": "The lattice lengths are the unstrained crystal's, and the bare levels the strained film's.", "bare_work_function_eV": 5.74}, "fit": "5 cells of Pt(100) on 2 of HgCdTe₂(001), with [031] along [110], in 42.5 Å² and 62 atoms; the film is strained by +4.8% and +4.8% in the plane and −8.3% along its normal", "values": {"electron_barrier_eV": -0.03, "hole_barrier_eV": 0.46, "work_of_separation_J_per_m2": 2.29, "shortest_distance_across_A": 2.57, "interface_dipole_eV": 1.12}, "standard_errors": {"electron_barrier_eV": 0.2, "hole_barrier_eV": 0.2, "interface_dipole_eV": 0.2}, "definitions": {"electron_barrier_eV": "The substrate's conduction edge less the Fermi level.", "hole_barrier_eV": "The Fermi level less the substrate's valence edge.", "work_of_separation_J_per_m2": "The energy to part the interface into two relaxed slabs, with the film still strained.", "shortest_distance_across_A": "The shortest distance between an atom of the substrate and one of the film.", "interface_dipole_eV": "How far joining raises the film's levels against the substrate's, from where a common vacuum level puts them.", "standard_errors": "Rough allowances for tied endings, a field in a slab, charge in r²SCAN's bands or a semimetal's gap on the k-mesh. They aren't statistical, and leave out the method's own error."}, "search": ["the learned potential PET-MAD, with D3's dispersion, relaxed 32 placings, and has a work of separation of 2.13 J/m² for this one", "HgCdTe₂(001) is made neutral by a partly filled outer plane, and ends, before relaxing and in 2 cells of its face, in Hg, Te₂ at 1.6 Å", "HgCdTe₂'s indices are on its ordered cell's axes, and its (001) is the (100) face of its parent zincblende"], "other_endings": [], "bonding": "shortest distance across 2.57 Å (Pt–Te, the film's atom first); contacts within 1.17 times their covalent radii and 0.7 Å of both atoms' shortest: Pt–Te 14.1 per nm² at 2.57–2.69 Å, Pt–Hg 7.1 per nm² at 2.73–2.93 Å, Pt–Cd 9.4 per nm² at 2.73–2.93 Å", "structure": {"cell_A": [[4.609, 4.609, 0.0], [-4.609, 4.609, 0.0], [0.0, 0.0, 48.0]], "symbols": "Hg Te Te Cd Cd Te Te Hg Hg Te Te Cd Cd Te Te Hg Hg Te Te Cd Cd Te Te Hg Hg Te Te Cd Cd Te Te Hg Pt Pt Pt Pt Pt Pt Pt Pt Pt Pt Pt Pt Pt Pt Pt Pt Pt Pt Pt Pt Pt Pt Pt Pt Pt Pt Pt Pt Pt Pt", "substrate_atoms": 32, "positions_from_the_learned_potential_A": [[0.0, 0.0, 7.06], [0.0, 6.58, 7.17], [-0.0, 2.63, 7.18], [-2.3, 6.91, 8.87], [2.3, 6.9, 8.87], [2.32, 4.6, 10.51], [-2.32, 4.6, 10.5], [0.0, 0.0, 12.15], [0.0, 4.61, 12.15], [-0.0, 6.91, 13.8], [0.0, 2.3, 13.8], [-2.3, 6.91, 15.43], [2.3, 6.91, 15.43], [2.3, 4.61, 17.06], [-2.3, 4.61, 17.06], [0.0, 0.0, 18.71], [0.0, 4.61, 18.71], [-0.0, 6.91, 20.35], [0.0, 2.3, 20.35], [-2.3, 6.91, 21.99], [2.3, 6.91, 21.99], [2.3, 4.61, 23.62], [-2.3, 4.61, 23.62], [0.0, 0.0, 25.26], [0.0, 4.61, 25.26], [-0.18, 6.92, 26.99], [0.38, 2.3, 26.86], [-0.3, 6.76, 29.82], [2.44, 6.62, 27.83], [2.04, 4.36, 29.62], [-3.76, 5.25, 30.26], [-0.98, 3.65, 29.79], [2.65, 6.0, 40.94], [-2.88, 3.23, 39.18], [2.64, 6.0, 37.37], [-2.88, 3.24, 35.57], [2.58, 6.02, 33.71], [-2.9, 3.17, 31.75], [-3.8, 5.08, 40.94], [-0.12, 2.31, 39.18], [-3.81, 5.08, 37.37], [-0.12, 2.29, 35.53], [-3.83, 5.0, 33.74], [-0.12, 2.3, 32.01], [1.73, 3.24, 40.94], [0.8, 5.08, 39.18], [1.72, 3.23, 37.37], [0.8, 5.08, 35.56], [1.77, 3.3, 33.72], [0.74, 5.1, 31.76], [-0.12, 6.92, 40.94], [3.57, 4.16, 39.18], [-0.12, 6.92, 37.37], [3.56, 4.15, 35.56], [-0.12, 6.9, 33.71], [3.57, 4.11, 31.75], [-1.04, 4.16, 40.94], [-1.96, 6.0, 39.18], [-1.04, 4.16, 37.37], [-1.98, 6.01, 35.54], [-1.02, 4.14, 33.74], [-1.94, 6.0, 31.93]], "relaxed_positions_A": [[0.0, 0.0, 7.06], [0.0, 6.58, 7.17], [-0.0, 2.63, 7.18], [-2.3, 6.91, 8.87], [2.3, 6.9, 8.87], [2.32, 4.6, 10.51], [-2.32, 4.6, 10.5], [0.0, 0.0, 12.15], [0.0, 4.61, 12.15], [0.0, 6.91, 13.8], [0.0, 2.3, 13.8], [-2.3, 6.91, 15.43], [2.3, 6.91, 15.43], [2.3, 4.61, 17.06], [-2.3, 4.61, 17.06], [0.0, 0.0, 18.71], [0.0, 4.61, 18.71], [0.0, 6.91, 20.35], [0.0, 2.3, 20.35], [-2.3, 6.91, 21.99], [2.3, 6.91, 21.99], [2.3, 4.61, 23.62], [-2.3, 4.61, 23.62], [0.0, 0.0, 25.26], [0.0, 4.61, 25.26], [-0.14, 6.92, 26.98], [0.41, 2.3, 26.83], [-0.3, 6.76, 29.85], [2.49, 6.64, 27.86], [2.04, 4.36, 29.59], [-3.76, 5.23, 30.27], [-0.98, 3.72, 29.81], [2.64, 6.0, 40.91], [-2.89, 3.23, 39.15], [2.64, 6.0, 37.34], [-2.9, 3.24, 35.57], [2.58, 6.02, 33.71], [-2.92, 3.16, 31.75], [-3.81, 5.08, 40.91], [-0.13, 2.31, 39.15], [-3.82, 5.08, 37.34], [-0.12, 2.29, 35.53], [-3.84, 5.0, 33.76], [-0.12, 2.31, 31.99], [1.72, 3.23, 40.91], [0.8, 5.08, 39.15], [1.71, 3.23, 37.34], [0.79, 5.08, 35.56], [1.76, 3.32, 33.72], [0.73, 5.09, 31.75], [-0.13, 6.92, 40.91], [3.56, 4.15, 39.15], [-0.13, 6.92, 37.34], [3.55, 4.16, 35.56], [-0.14, 6.89, 33.72], [3.57, 4.12, 31.74], [-1.05, 4.16, 40.91], [-1.97, 6.0, 39.15], [-1.05, 4.15, 37.34], [-1.99, 6.01, 35.54], [-1.04, 4.13, 33.74], [-1.96, 6.01, 31.93]], "largest_force_eV_per_A": 0.011}, "notes_on_the_results": {"known_limit": "Against measurements of liquid metals on crystals with a gap, this method's works of separation did worse than predicting no change. They are those of ideal, clean faces, and can be many times the measured ones, above all on diamond, SiC and nitrides. ", "warnings": ["HgCdTe₂'s bare levels, and so the dipole, are those of its partly filled plane, and may be far from a real surface's. So may the line-up, where the crystals hardly bond.", "The Fermi level has reached r²SCAN's own conduction band, whose carriers hold it back, so the barriers are less sure. The edges are read just behind the relaxed atoms.", "A negative barrier's size isn't reliable, since the edges were corrected after the charge had settled, and the k-mesh misses the band's extremum. It means that there is little or no barrier, and that the other is about the gap.", "The joined cell has rearranged, moving an atom of Hg in HgCdTe₂ by 2.4 Å, and another search could end elsewhere.", "Alone, the slab of HgCdTe₂ has rearranged, moving an atom of Hg by 1.5 Å. Its bare levels are that slab's, and the work is measured against it."]}, "run_times": ["structure search with the learned potential PET-MAD and D3 (62 atoms): 134 s on 16 vCPUs (AMD EPYC).", "r²SCAN+rVV10 potentials and edges of a bulk crystal in our DFT code (4 atoms): 4 s on 16 vCPUs (AMD EPYC).", "HSE06 band edges of a bulk crystal in our DFT code (4 atoms): 8 s on 16 vCPUs (AMD EPYC).", "r²SCAN+rVV10 relaxation of a slab in our DFT code, 3 runs (30 to 62 atoms): 36 to 658 s each on 16 vCPUs (AMD EPYC, Intel Xeon).", "r²SCAN+rVV10 single point of a slab in our DFT code, 3 runs (30 to 62 atoms): 56 to 312 s each on 16 vCPUs (Intel Xeon)."]}